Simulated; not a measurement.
{"reaction": "Rh(hfac)(CO) + NH3 → RhH(hfac)(NH2)(CO)", "what": "Oxidative addition in the gas: the metal inserts into the N–H bond of NH3.", "abbreviations": {"hfac": "hexafluoroacetylacetonate, C5HO2F6"}, "about": "One reaction of two uncharged molecules in the gas. The first is a precursor for atomic layer or chemical vapour deposition, a fragment of one or the product of its earlier exchanges, and the other a co-reactant, etchant, by-product or radical that it may meet. Such reactions run where doses overlap, and are only analogues of those on a surface. The reaction was listed by rule, so the same pair may react faster in another way, and its molecules may never have been made. Each is taken as a monomer, though some, such as BH3 and many of Al's, dimerise. Formulas show which atoms are joined, and no multiple bonds.", "method": {"program": "PySCF 2.15.1, in Gaussian basis sets with density fitting. Elements beyond Kr have scalar-relativistic core potentials, and lighter ones no relativity.", "search": "The learned potential OrbMol-v2 searched each molecule's shapes, conformers and spins. It sought the path from random guesses with the bonds half made, and by drawing the free molecules together, and followed each saddle down on both sides. Isomers of one complex are taken to interconvert freely.", "structures": "The lowest few forms of each molecule and the lowest path's saddles were relaxed in ωB97X-D3(BJ), in def2-TZVP with def2-SVP on C and H. So were that path's intermediates, and the reactants' complex and the deepest one where the potential binds them by over 34 kJ/mol, in one whole spin. That functional also gave the harmonic vibrations (by finite differences), the dipoles, the Mayer bond orders and the Hirshfeld charges, whose free atoms are spherical, spin-restricted Hartree–Fock ones.", "energies": "Single points on those structures in def2-TZVPD, with no counterpoise correction. ωB97M-V is the main method, and each molecule has the spin that is lowest in it. Open shells are unrestricted, and so is a singlet saddle, pair's complex or molecule with a partly filled d shell, where ωB97X-D3(BJ) finds that lower. Those states were tested for stability only in that functional, from which the others start. The d⁰ molecules of Cr, Ru and Os were tested too, unless a doubt says otherwise, but are taken as open shells only where all four functionals prefer that by 8 kJ/mol or more, since exact exchange favours it. Other singlet molecules are restricted and untested. r²SCAN has no exact exchange, and usually puts barriers too low. Spin–orbit coupling is left out, but for the levels of free O, OH and halogen atoms, which are from separate first-order PBE0 runs in our DFT code.", "thermal_terms": "Ideal gases at 1 bar, of rigid rotors with unscaled harmonic vibrations, each in one conformer. The entropy of modes under about 100 cm⁻¹ is damped by Grimme's formula. All the methods share these terms.", "rates": "Transition-state theory from the free reactants over each saddle, with Eckart's tunnelling. That is in series with their meeting, as hard spheres 5 Å across, and with the products' parting, by detailed balance with such a meeting (or for a single product, with its falling apart at kT/h). They're forward rates, in the limit of high pressure, with any complex in a steady state. An error of 10 kJ/mol changes one eightfold at 300 °C. The shared entropies' error can be tenfold too, and isn't in the spread."}, "known_errors": ["Against measurements on small molecules, ωB97M-V missed three of our five marks. Its reaction enthalpies are off by 7 kJ/mol on average (8%) in 27 cases with no transition metal, which passed, and by 20 (24%) in 14 with one, which missed. Its 16 rates of abstraction are off threefold on average, which passed. Its 12 other rates are off twentyfold, and their changes between like cases by 106%, which missed. The worst are its only two of transition metals: Ti(NMe2)4 with NH3 is ten million times too slow, for no known reason, and Fe(CO)4 with H2, which changes spin, 20,000 times too fast. Its 20 activation energies are off by 7 kJ/mol (42%), which missed. In that order CCSD(T), which lacks that Ti case, is off by 6%, 16%, elevenfold, eightfold and 21%. Four more cases have no calculated rate. Nearly all the rates are of silanes and germanes, and none is of Mo, W, Ru, Rh or Ir, nor of an exchange between centres, a silylation, an addition to an oxo or a transfer of O.", "In 47 random cases with a rate, most of them small, a separate search from other random starts gave one over ten times higher in 1 (2%), by 300,000 times, and over ten times lower in 2.", "DFT refines only the potential's lowest saddle for a stage, unless that fails. "], "molecules": {"Rh(hfac)(CO)": {"spin": "singlet", "other_spins_over_it_kJ_mol": {"triplet": {"ωB97M-V": 22.5, "PW6B95-D3(BJ)": 30.1, "PBE0-D3(BJ)": 24.9, "r²SCAN-D4": 31.2}}, "charges_e": ["Rh +0.31"], "dipole_D": 1.5, "symmetry_number": 1}, "NH3": {"spin": "singlet", "reacting_bonds": ["N–H 1.01 Å, order 1.00"], "charges_e": ["N -0.33"], "dipole_D": 1.7, "symmetry_number": 3}, "RhH(hfac)(NH2)(CO)": {"spin": "singlet", "reacting_bonds": ["Rh–N 1.93 Å, order 1.11", "Rh–H 1.50 Å, order 0.95"], "charges_e": ["Rh +0.44"], "dipole_D": 1.84, "symmetry_number": 1}}, "the_parted_bond_in_the_product": "N–H 2.70 Å, order 0.04", "reaction_enthalpy_at_298_K_kJ_mol": {"ωB97M-V": -31.4, "PW6B95-D3(BJ)": -26.3, "PBE0-D3(BJ)": -38.6, "r²SCAN-D4": -70.7, "range": "44.4 kJ/mol, 106% of their mean size", "signs": "agree"}, "of_which_zero_point_kJ_mol": 2.8, "reaction_entropy_at_298_K_J_mol_K": -149.0, "ωB97M-V_reaction_free_energy_at_1_bar_kJ_mol": {"100 °C": 24.4, "200 °C": 39.4, "300 °C": 54.1, "400 °C": 68.7}, "paths": [{"whole_spin": "singlet", "tries": 352, "path": "The lowest found. A lower one may exist.", "stages": [{"saddle_between": "the reactants' complex and the product, by descents on the potential, whose saddle is like this one", "imaginary_mode_cm-1": "891i", "enthalpy_over_the_free_reactants_at_298_K_kJ_mol": {"ωB97M-V": -1.5, "PW6B95-D3(BJ)": 0.4, "PBE0-D3(BJ)": -12.3, "r²SCAN-D4": -40.0, "range": "40.4 kJ/mol, 298% of their mean size", "signs": "too near zero to tell"}, "of_which_zero_point_kJ_mol": -0.8, "entropy_at_298_K_J_mol_K": -157.4, "parting": ["N–H 1.67 Å, order 0.34"], "forming": ["Rh–N 1.99 Å, order 0.82", "Rh–H 1.54 Å, order 0.72"], "charge_on_the_first_reactants_atoms_e": 0.08, "structure_Å": "Rh 0.00 0.00 0.00; C 0.04 1.73 0.67; O 0.06 2.79 1.08; O -0.11 -1.91 -0.71; C 0.88 -2.63 -1.02; C 2.24 -2.30 -1.02; H 2.96 -3.05 -1.32; C 2.71 -1.02 -0.66; O 2.05 -0.02 -0.27; C 4.22 -0.73 -0.76; F 4.94 -1.83 -1.06; F 4.45 0.19 -1.71; F 4.68 -0.25 0.41; C 0.47 -4.05 -1.45; F -0.37 -3.99 -2.50; F -0.17 -4.67 -0.44; F 1.51 -4.81 -1.81; N -1.99 -0.05 0.03; H -2.35 -1.00 -0.02; H -0.86 -0.38 1.21; H -2.53 0.47 0.71"}], "lowest_complexes_found": [{"what": "the reactants' complex", "enthalpy_over_the_free_reactants_at_298_K_kJ_mol": {"ωB97M-V": -172.0, "PW6B95-D3(BJ)": -170.9, "PBE0-D3(BJ)": -179.1, "r²SCAN-D4": -187.8, "range": "16.9 kJ/mol, 10% of their mean size", "signs": "agree"}, "entropy_at_298_K_J_mol_K": -150.4, "parting": ["N–H 1.02 Å, order 0.96"], "forming": ["Rh–N 2.08 Å, order 0.57", "Rh–H 2.55 Å, order 0.00"], "charge_on_the_first_reactants_atoms_e": -0.26}]}], "rates": {"°C": [100, 200, 300, 400], "log10_rate_constant_cm3_per_molecule_and_s": {"ωB97M-V": [-14.3, -14.2, -14.1, -14.0], "PW6B95-D3(BJ)": [-14.5, -14.4, -14.3, -14.1], "PBE0-D3(BJ)": [-12.9, -13.1, -13.2, -13.2], "r²SCAN-D4": [-9.5, -10.1, -10.7, -11.1], "range": [5.0, 4.3, 3.6, 3.0]}, "ωB97M-V_log10_chance_per_collision": [-5.0, -5.0, -4.9, -4.9], "ωB97M-V_limited_at_300_°C_by": "a saddle", "ωB97M-V_tunnelling_factor_at_the_highest_saddle": [1.4, 1.2, 1.2, 1.1]}, "doubts": ["A single product has to lose its energy in collisions, so at a reactor's low pressure the rate can be far lower, or the product may fall apart in another way.", "Some of these results are doubtful; see the notes after them."], "notes_on_the_results": {"doubts": ["At 100 °C and 1 bar a complex's free energy in ωB97M-V is 116 kJ/mol under both the free reactants' and the products'. So once collisions have cooled it the pair can be held there, and the products may come far more slowly than this rate, which counts only free reactants."]}, "run_times": ["search over shapes, conformers and spins, with the learned potential OrbMol-v2, 3 runs (4 to 21 atoms): 12 to 130 s each on 4 vCPUs (AMD EPYC, Intel Xeon).", "ωB97X-D3(BJ) relaxations and vibrations, and single points in four functionals, in PySCF (17 atoms): 8,843 s on 16 vCPUs (AMD EPYC).", "ωB97X-D3(BJ) relaxations and vibrations, and single points in four functionals, in PySCF (4 atoms): 16 s on 4 vCPUs (AMD EPYC).", "ωB97X-D3(BJ) relaxations and vibrations, and single points in four functionals, in PySCF (21 atoms): 2,968 s on 32 vCPUs (AMD EPYC).", "search for a reaction's path, with the learned potential OrbMol-v2, 3 runs (21 atoms): 622 to 1,545 s each on 16 vCPUs (AMD EPYC).", "ωB97X-D3(BJ) saddle search and vibrations, and single points in four functionals, in PySCF (21 atoms): 2,575 s on 32 vCPUs (AMD EPYC).", "ωB97X-D3(BJ) relaxation of a complex, its vibrations, and single points in four functionals, in PySCF (21 atoms): 2,290 s on 32 vCPUs (AMD EPYC)."]}